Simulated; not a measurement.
{"series": "Diffusion of Sc along interfaces of Ru (hcp)", "what_changes": "the liner or cap", "about": "These values are gathered from the members' own records, and the series may have further members that aren't given here. A pair of members is compared in the methods that have both. The methods disagree on it if two put it in opposite orders, each by more than any stated margin, and it's otherwise too close to tell if one is within that margin. Signs are counted likewise. A percentage is null where the mean size is within the margin. Agreement between methods doesn't show that they're right.", "quantities": [{"quantity": "activation energy in the easiest direction, in eV", "methods_and_checks": ["r²SCAN forms and saddles in the DFT code, from a learned potential's search, with the other methods as single points on those structures, scaled to their own lattices. They're at 0 K, with one defect in a small periodic cell. Each activation energy counts from the lowest state in its own cell, so an interface that binds the mover can have a higher one than the crystal and still carry more. H, B, C, N and O were made to travel only as interstitials. Guests weren't tried inside the liner or cap. This sort missed its lab check, of activation energies along wires' interfaces. Differences between liners or caps were off by 0.39 eV, or 128% of their measured size. Real liners and caps are often amorphous, and ours are crystals."], "members": [{"member": "coincidence interface of Ru(0001) with Ti-terminated TiN(111)", "r²SCAN": 3.99, "PBEsol": 4.21, "RPBE": 3.71}, {"member": "coincidence interface of Ru(0001) with β-Si3N4(0001)", "r²SCAN": 4.05, "PBEsol": 4.37, "RPBE": 3.7}], "agreement": {"margin": 0.05, "all methods": {"on_each_member's_sign": {"agree": 2, "disagree": 0}, "on_each_pair's_order": {"agree": 0, "disagree": 0, "too_close_to_tell": 1}}, "PBEsol against r²SCAN": {"on_each_member's_sign": {"agree": 2, "disagree": 0}, "on_each_pair's_order": {"agree": 1, "disagree": 0}, "mean_difference": 0.27, "mean_absolute_difference_as_percent_of_the_mean_size": 6.7, "mean_absolute_difference_in_changes_between_members_as_percent_of_their_mean_size": 166.7}, "RPBE against r²SCAN": {"on_each_member's_sign": {"agree": 2, "disagree": 0}, "on_each_pair's_order": {"agree": 0, "disagree": 0, "too_close_to_tell": 1}, "mean_difference": -0.315, "mean_absolute_difference_as_percent_of_the_mean_size": 7.8, "mean_absolute_difference_in_changes_between_members_as_percent_of_their_mean_size": 116.7}}}, {"quantity": "segregation energy of the lowest state, in eV (negative where it's bound)", "methods_and_checks": ["r²SCAN forms and saddles in the DFT code, from a learned potential's search, with the other methods as single points on those structures, scaled to their own lattices. They're at 0 K, with one defect in a small periodic cell. Each activation energy counts from the lowest state in its own cell, so an interface that binds the mover can have a higher one than the crystal and still carry more. H, B, C, N and O were made to travel only as interstitials. Guests weren't tried inside the liner or cap. This sort missed its lab check, of activation energies along wires' interfaces. Differences between liners or caps were off by 0.39 eV, or 128% of their measured size. Real liners and caps are often amorphous, and ours are crystals."], "members": [{"member": "coincidence interface of Ru(0001) with Ti-terminated TiN(111)", "r²SCAN": -0.35, "PBEsol": -0.33, "RPBE": -0.31}, {"member": "coincidence interface of Ru(0001) with β-Si3N4(0001)", "r²SCAN": -2.71, "PBEsol": -2.77, "RPBE": -2.38}], "agreement": {"margin": 0.05, "all methods": {"on_each_member's_sign": {"agree": 2, "disagree": 0}, "on_each_pair's_order": {"agree": 1, "disagree": 0}}, "PBEsol against r²SCAN": {"on_each_member's_sign": {"agree": 2, "disagree": 0}, "on_each_pair's_order": {"agree": 1, "disagree": 0}, "mean_difference": -0.02, "mean_absolute_difference_as_percent_of_the_mean_size": 2.6, "mean_absolute_difference_in_changes_between_members_as_percent_of_their_mean_size": 3.4}, "RPBE against r²SCAN": {"on_each_member's_sign": {"agree": 2, "disagree": 0}, "on_each_pair's_order": {"agree": 1, "disagree": 0}, "mean_difference": 0.185, "mean_absolute_difference_as_percent_of_the_mean_size": 12.1, "mean_absolute_difference_in_changes_between_members_as_percent_of_their_mean_size": 12.3}}}, {"quantity": "activation energy in the easiest direction less the perfect crystal's, in eV", "methods_and_checks": ["r²SCAN forms and saddles in the DFT code, from a learned potential's search, with the other methods as single points on those structures, scaled to their own lattices. They're at 0 K, with one defect in a small periodic cell. Each activation energy counts from the lowest state in its own cell, so an interface that binds the mover can have a higher one than the crystal and still carry more. H, B, C, N and O were made to travel only as interstitials. Guests weren't tried inside the liner or cap. This sort missed its lab check, of activation energies along wires' interfaces. Differences between liners or caps were off by 0.39 eV, or 128% of their measured size. Real liners and caps are often amorphous, and ours are crystals."], "members": [{"member": "coincidence interface of Ru(0001) with Ti-terminated TiN(111)", "r²SCAN": -0.82, "PBEsol": -0.87, "RPBE": -0.75}, {"member": "coincidence interface of Ru(0001) with β-Si3N4(0001)", "r²SCAN": -0.76, "PBEsol": -0.71, "RPBE": -0.76}], "agreement": {"margin": 0.05, "all methods": {"on_each_member's_sign": {"agree": 2, "disagree": 0}, "on_each_pair's_order": {"agree": 0, "disagree": 0, "too_close_to_tell": 1}}, "PBEsol against r²SCAN": {"on_each_member's_sign": {"agree": 2, "disagree": 0}, "on_each_pair's_order": {"agree": 1, "disagree": 0}, "mean_difference": 0.0, "mean_absolute_difference_as_percent_of_the_mean_size": 6.3, "mean_absolute_difference_in_changes_between_members_as_percent_of_their_mean_size": 166.7}, "RPBE against r²SCAN": {"on_each_member's_sign": {"agree": 2, "disagree": 0}, "on_each_pair's_order": {"agree": 0, "disagree": 0, "too_close_to_tell": 1}, "mean_difference": 0.035, "mean_absolute_difference_as_percent_of_the_mean_size": 4.4, "mean_absolute_difference_in_changes_between_members_as_percent_of_their_mean_size": 116.7}}}, {"quantity": "activation energy of that mover's dilute flux in the easiest direction less the perfect crystal's, in eV (with the segregation energy counted)", "methods_and_checks": ["r²SCAN forms and saddles in the DFT code, from a learned potential's search, with the other methods as single points on those structures, scaled to their own lattices. They're at 0 K, with one defect in a small periodic cell. Each activation energy counts from the lowest state in its own cell, so an interface that binds the mover can have a higher one than the crystal and still carry more. H, B, C, N and O were made to travel only as interstitials. Guests weren't tried inside the liner or cap. This sort missed its lab check, of activation energies along wires' interfaces. Differences between liners or caps were off by 0.39 eV, or 128% of their measured size. Real liners and caps are often amorphous, and ours are crystals."], "members": [{"member": "coincidence interface of Ru(0001) with Ti-terminated TiN(111)", "r²SCAN": -1.16, "PBEsol": -1.2, "RPBE": -1.06}, {"member": "coincidence interface of Ru(0001) with β-Si3N4(0001)", "r²SCAN": -3.47, "PBEsol": -3.48, "RPBE": -3.14}], "agreement": {"margin": 0.05, "all methods": {"on_each_member's_sign": {"agree": 2, "disagree": 0}, "on_each_pair's_order": {"agree": 1, "disagree": 0}}, "PBEsol against r²SCAN": {"on_each_member's_sign": {"agree": 2, "disagree": 0}, "on_each_pair's_order": {"agree": 1, "disagree": 0}, "mean_difference": -0.025, "mean_absolute_difference_as_percent_of_the_mean_size": 1.1, "mean_absolute_difference_in_changes_between_members_as_percent_of_their_mean_size": 1.3}, "RPBE against r²SCAN": {"on_each_member's_sign": {"agree": 2, "disagree": 0}, "on_each_pair's_order": {"agree": 1, "disagree": 0}, "mean_difference": 0.215, "mean_absolute_difference_as_percent_of_the_mean_size": 9.3, "mean_absolute_difference_in_changes_between_members_as_percent_of_their_mean_size": 10.0}}}]}